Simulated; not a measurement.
{"series": "Adsorption of NMe3 on H-ended (100) faces", "what_changes": "the semiconductor", "about": "These values are gathered from the members' own records, and the series may have further members that aren't given here. A pair of members is compared in the methods that have both. The methods disagree on it if two put it in opposite orders, each by more than any stated margin, and it's otherwise too close to tell if one is within that margin. Signs are counted likewise. A percentage is null where the mean size is within the margin. Agreement between methods doesn't show that they're right.", "quantities": [{"quantity": "adsorption energy, in eV", "methods_and_checks": ["Plane-wave PAW DFT, with one adsorbate in a periodic slab's cell. A learned potential proposed the poses, r²SCAN+rVV10 relaxed the best, and the other functionals took its lowest structure, which they relaxed again on metals and left as it was elsewhere, so another form may be lower in them. Each value is for the lowest structure found in which the adsorbate stays whole, counted from the clean slab and the free adsorbate, and is negative for binding. A member that reacted in every start, or in effect in its lowest structure, is missing. Reactions weren't searched for and no barrier was calculated, so a member with no remark on a lower product may be only metastable too. Members can also differ in their cell, as each one's coverage shows, and unlike surfaces in their slab's thickness and in how fully they're ended."], "members": [{"member": "diamond(100)-(2×1), with one H on each dimer atom", "note": "1.0 per nm²; no bond to the surface; its class is unchecked against measurements", "r²SCAN+rVV10": -0.37, "rev-vdW-DF2": -0.33, "RPBE-D3": -0.34, "HSE06-D3": -0.36, "ωB97M-V": -0.44}, {"member": "Si(100)-(2×1), with one H on each dimer atom", "note": "0.8 per nm²; no bond to the surface; its class is unchecked against measurements", "r²SCAN+rVV10": -0.27, "rev-vdW-DF2": -0.28, "RPBE-D3": -0.27, "HSE06-D3": -0.32, "ωB97M-V": -0.34}, {"member": "Si₀.₅Ge₀.₅(100)-(2×1), with one H on each dimer atom", "note": "0.8 per nm²; no bond to the surface; its class is unchecked against measurements", "r²SCAN+rVV10": -0.29, "rev-vdW-DF2": -0.29, "RPBE-D3": -0.29, "HSE06-D3": -0.34, "ωB97M-V": -0.35}], "agreement": {"margin": 0.05, "all methods": {"on_each_member's_sign": {"agree": 3, "disagree": 0}, "on_each_pair's_order": {"agree": 0, "disagree": 0, "too_close_to_tell": 3}}, "rev-vdW-DF2 against r²SCAN+rVV10": {"on_each_member's_sign": {"agree": 3, "disagree": 0}, "on_each_pair's_order": {"agree": 0, "disagree": 0, "too_close_to_tell": 3}, "mean_difference": 0.01, "mean_absolute_difference_as_percent_of_the_mean_size": 5.4, "mean_absolute_difference_in_changes_between_members_as_percent_of_their_mean_size": 50.0}, "RPBE-D3 against r²SCAN+rVV10": {"on_each_member's_sign": {"agree": 3, "disagree": 0}, "on_each_pair's_order": {"agree": 1, "disagree": 0, "too_close_to_tell": 2}, "mean_difference": 0.01, "mean_absolute_difference_as_percent_of_the_mean_size": 3.2, "mean_absolute_difference_in_changes_between_members_as_percent_of_their_mean_size": 30.0}, "HSE06-D3 against r²SCAN+rVV10": {"on_each_member's_sign": {"agree": 3, "disagree": 0}, "on_each_pair's_order": {"agree": 0, "disagree": 0, "too_close_to_tell": 3}, "mean_difference": -0.03, "mean_absolute_difference_as_percent_of_the_mean_size": 11.8, "mean_absolute_difference_in_changes_between_members_as_percent_of_their_mean_size": 60.0}, "ωB97M-V against r²SCAN+rVV10": {"on_each_member's_sign": {"agree": 3, "disagree": 0}, "on_each_pair's_order": {"agree": 2, "disagree": 0, "too_close_to_tell": 1}, "mean_difference": -0.0667, "mean_absolute_difference_as_percent_of_the_mean_size": 21.5, "mean_absolute_difference_in_changes_between_members_as_percent_of_their_mean_size": 10.0}}}]}